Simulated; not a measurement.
{"material": "Fm-3m Ir₂P(100) on I4/mcm SrS₂(001)", "family": "metals on semiconductors and insulators", "design": {"substrate": "SrS2", "film": "Ir2P", "fit": 1}, "method": "One abrupt interface between two stoichiometric slabs in vacuum, at 0 K, with the film strained to the substrate. Indices are on the axes of each space group's standard setting. Each crystal was relaxed beforehand in r²SCAN+rVV10 in VASP. The learned potential PET-MAD ranked its faces and endings, and with D3 chose the arrangement, and but for magnetic metals and some other magnets set the film's thinning and inner displacements and each slab's far face, which DFT holds as they are. r²SCAN+rVV10 in our DFT code (PAW, 480 eV, dipole correction) relaxed up to 6 Å on each side of the interface, and the same atoms of each slab alone, for up to three pairs of endings. The values are those of the pair with the highest work of separation less the cost of its two cuts, which is the potential's less what the bare slabs gain in DFT. Band edges are those of the unstrained bulk crystals in HSE06, plus any spin–orbit shift from r²SCAN in VASP, lined up by the atoms' potentials in each slab's middle, and followed to the interface along any field there.", "check_against_measurements": {"summary": "The barriers were compared with published measurements on 249 pairs, whatever face was measured and with a pair's two barriers related by its measured gap, and were 0.45 eV off for electrons and 0.53 for holes (root mean square), with the largest misses on wide gaps. Their differences between two substrates under one metal beat predicting none, though for electrons only narrowly without the gaps of over 5 eV, but those between two metals on one substrate didn't: they were 0.44 eV off against 0.38, though 70% of those measured at 0.2 eV or more had the right sign. The works were compared with those of 62 pairs, mostly from liquid drops on ceramics or glass and then raised by 28% (the median by which the solid metals' calculated surface energies exceed their liquids' measured surface tensions), and were 0.76 J/m² too high on average, most of all on nitrides, SiC and diamond, and their differences were worse than predicting none (1.04 against 0.54 J/m²). The dipole is unchecked. Where two metals' barriers were calculated to differ by 0.65 eV or more, the measured difference was typically a third of that, so a ranking of metals is the calculation's, and may not hold in real contacts. The 25 electron barriers that were calculated at 0.6 eV or less, with 1.5 eV or more for holes, were 0.5 eV too low on average. About a fifth of the library was added after this comparison: most of its magnets, ordered alloys and semimetals, every crystal of over 24 atoms, and those with Pr, Nd or a noble gas. Eleven electron barriers with those metals, seven of them Cr's, were then 0.77 eV off, or 0.43 without Cr on BN, which was 2.2 eV too low. Three more were stopped unfinished.", "properties": {"electron barrier": {"bar": "missed, with an error in a change of substrate of 0.63 eV, against a bar of 0.40 and 1.31 for predicting no change", "least_change_taken_as_resolved": "0.65 eV"}, "hole barrier": {"bar": "missed, with an error in a change of substrate of 0.80 eV, against a bar of 0.40 and 1.71 for predicting no change", "least_change_taken_as_resolved": "0.8 eV"}}, "failed": {"a barrier's change between two metals on one substrate": "an error of 0.44 eV, against a bar of 0.40 and 0.38 for predicting no change", "work of separation": "an error in a change of 1.04 J/m², against a bar of 0.45 and 0.54 for predicting no change"}}, "known_limit": "Against measurements of liquid metals on crystals with a gap, this method's works of separation did worse than predicting no change. They are those of ideal, clean faces, and can be many times the measured ones, above all on diamond, SiC and nitrides. Our DFT code often warns that a k-mesh, which is shifted off Γ, lacks the crystal's symmetry. For 107 bulk crystals with that warning, the HSE06 gaps were within 0.1 eV of VASP's. Its effect on the slabs is untested.", "warnings": ["Nothing tests how far the two crystals would react in time, or whether this interface could be grown. Other faces, endings or oxygen contents can give very different values."], "caution": "Some of these results are doubtful; see the notes after them.", "substrate": {"formula": "SrS2", "space_group": "I4/mcm", "lattice_lengths_A": [6.103, 6.103, 7.635], "face": "(001)", "cells_in_the_ending": 1, "outer_planes_before_relaxing": "S₂, Sr₂ at 1.9 Å (the cut goes through a plane of S₄, and leaves it partly filled, with S₂)", "on_the_relaxed_bare_face": "each element's outermost atom lies at a depth of 0.0 Å for S and 1.7 Å for Sr", "hse06_gap_eV": 2.38, "r2scan_rvv10_gap_without_spin_orbit_coupling_eV": 1.68, "spin_orbit_coupling_included": true, "bare_ionisation_energy_eV": 5.75, "bare_electron_affinity_eV": 3.38}, "film": {"formula": "Ir2P", "space_group": "Fm-3m", "lattice_lengths_A": [5.531, 5.531, 5.531], "face": "(100)", "cells_in_the_ending": 1, "outer_planes_before_relaxing": "Ir₂, P at 1.4 Å, Ir₂ at 2.8 Å", "on_the_relaxed_bare_face": "each element's outermost atom lies at a depth of 0.0 Å for Ir and 1.3 Å for P", "note": "The lattice lengths are the unstrained crystal's, and the bare levels the strained film's.", "bare_work_function_eV": 5.15}, "fit": "5 cells of Ir₂P(100) on 2 of SrS₂(001), with [031] along [1-10], in 74.5 Å² and 135 atoms; the film is strained by −1.3% and −1.3% in the plane and +0.5% along its normal", "values": {"electron_barrier_eV": 1.75, "hole_barrier_eV": 0.63, "work_of_separation_J_per_m2": 3.03, "shortest_distance_across_A": 2.25, "interface_dipole_eV": 0.02}, "standard_errors": {}, "definitions": {"electron_barrier_eV": "The substrate's conduction edge less the Fermi level.", "hole_barrier_eV": "The Fermi level less the substrate's valence edge.", "work_of_separation_J_per_m2": "The energy to part the interface into two relaxed slabs, with the film still strained.", "shortest_distance_across_A": "The shortest distance between an atom of the substrate and one of the film.", "interface_dipole_eV": "How far joining raises the film's levels against the substrate's, from where a common vacuum level puts them."}, "search": ["the learned potential PET-MAD, with D3's dispersion, relaxed 32 placings of 2 pairs of endings, and has a work of separation of 3.09 J/m² for this one", "SrS₂ ends, before relaxing and in one cell of its face, in S₂, Sr₂ at 1.9 Å (the cut goes through a plane of S₄, and leaves it partly filled, with S₂)", "Ir₂P ends, before relaxing and in one cell of its face, in Ir₂, P at 1.4 Å, Ir₂ at 2.8 Å"], "other_endings": [], "bonding": "shortest distance across 2.25 Å (Ir–S, the film's atom first); contacts within 1.17 times their covalent radii and 0.7 Å of both atoms' shortest: Ir–S 16.1 per nm² at 2.25–2.39 Å", "structure": {"cell_A": [[6.103, 6.103, 0.0], [-6.103, 6.103, 0.0], [0.0, 0.0, 46.08]], "symbols": "S S Sr Sr S S S S Sr Sr S S S S Sr Sr S S S S Sr Sr S S S S Sr Sr S S S S Sr Sr S S S S Sr Sr S S S S Sr Sr S S S S Sr Sr S S S S Sr Sr S S P Ir Ir P Ir Ir P Ir Ir P Ir Ir P Ir Ir P Ir Ir P Ir Ir P Ir Ir P Ir Ir P Ir Ir P Ir Ir P Ir Ir P Ir Ir P Ir Ir P Ir Ir P Ir Ir P Ir Ir P Ir Ir P Ir Ir P Ir Ir P Ir Ir P Ir Ir P Ir Ir P Ir Ir P Ir Ir", "substrate_atoms": 60, "positions_from_the_learned_potential_A": [[-3.79, 6.85, 6.86], [3.79, 5.36, 6.86], [0.0, 6.1, 8.47], [-3.05, 9.16, 8.48], [-0.74, 9.9, 10.33], [0.74, 2.31, 10.33], [2.3, 5.36, 10.43], [-2.3, 6.85, 10.43], [-3.05, 9.15, 12.3], [0.0, 0.0, 12.3], [-3.79, 6.85, 14.21], [3.79, 5.36, 14.21], [-0.74, 8.41, 14.21], [0.74, 3.79, 14.21], [0.0, 0.0, 16.12], [-3.05, 9.15, 16.12], [-0.74, 9.9, 18.03], [0.74, 2.31, 18.03], [2.31, 5.36, 18.03], [-2.31, 6.85, 18.03], [-3.05, 9.15, 19.93], [0.0, 0.0, 19.93], [-3.81, 6.85, 21.95], [3.83, 5.4, 21.71], [-0.71, 8.38, 21.75], [0.72, 3.81, 22.0], [-0.01, 12.13, 23.87], [-2.84, 9.3, 23.69], [3.08, 5.97, 24.89], [0.09, 9.12, 24.93], [2.32, 6.85, 6.86], [-2.32, 5.36, 6.86], [0.0, 12.2, 8.47], [-3.05, 3.05, 8.48], [-0.74, 3.8, 10.33], [0.74, 8.41, 10.33], [-3.8, 5.36, 10.43], [3.8, 6.85, 10.43], [3.05, 9.15, 12.3], [0.0, 6.1, 12.3], [2.31, 6.85, 14.21], [-2.31, 5.36, 14.21], [-0.74, 2.31, 14.21], [0.74, 9.9, 14.21], [0.0, 6.1, 16.12], [-3.05, 3.05, 16.12], [-0.74, 3.79, 18.03], [0.74, 8.41, 18.03], [-3.79, 5.36, 18.03], [3.79, 6.85, 18.03], [-3.05, 3.05, 19.93], [0.0, 6.1, 19.93], [2.26, 6.81, 21.74], [-2.29, 5.37, 22.03], [-0.74, 2.27, 21.93], [0.71, 9.93, 21.73], [0.09, 6.13, 24.04], [2.84, 9.04, 23.69], [-3.46, 7.18, 25.68], [-1.09, 2.48, 25.69], [2.55, 7.26, 39.22], [1.95, 5.43, 37.94], [4.39, 6.65, 37.94], [-1.11, 2.38, 36.56], [4.39, 6.65, 35.16], [-2.94, 2.99, 35.16], [2.55, 7.26, 33.79], [-2.94, 2.99, 32.4], [4.38, 6.65, 32.4], [-1.11, 2.37, 31.01], [4.39, 6.66, 29.59], [1.94, 5.42, 29.64], [2.53, 7.24, 28.2], [-2.93, 3.01, 26.93], [4.38, 6.61, 26.78], [-5.99, 6.04, 39.22], [-0.5, 10.31, 37.94], [-4.16, 5.43, 37.94], [-3.55, 7.26, 36.56], [-4.16, 5.43, 35.16], [0.72, 1.77, 35.16], [-5.99, 6.04, 33.79], [0.72, 1.77, 32.4], [-4.16, 5.43, 32.4], [-3.56, 7.26, 31.02], [-4.16, 5.43, 29.65], [-0.5, 10.32, 29.64], [-5.99, 6.0, 28.2], [0.74, 1.74, 26.83], [-4.14, 5.37, 26.87], [1.33, 3.6, 39.22], [0.72, 1.77, 37.94], [-2.94, 9.09, 37.94], [3.78, 4.82, 36.56], [-2.94, 9.09, 35.16], [1.94, 5.43, 35.16], [1.33, 3.6, 33.79], [1.94, 5.43, 32.4], [-2.94, 9.09, 32.4], [3.78, 4.83, 31.01], [-2.92, 9.09, 29.67], [0.73, 1.77, 29.62], [1.37, 3.61, 28.24], [1.98, 5.41, 26.86], [-2.92, 9.06, 26.94], [-1.11, 8.48, 39.22], [-1.72, 6.65, 37.94], [0.72, 7.87, 37.94], [1.33, 9.7, 36.56], [0.72, 7.87, 35.16], [-0.5, 10.31, 35.16], [-1.11, 8.48, 33.79], [-0.5, 10.31, 32.4], [0.72, 7.87, 32.4], [1.33, 9.7, 31.02], [0.73, 7.86, 29.64], [-1.71, 6.65, 29.66], [-1.07, 8.48, 28.23], [-0.5, 10.3, 26.87], [0.73, 7.91, 26.86], [-2.33, 4.82, 39.22], [-2.94, 2.99, 37.94], [-0.5, 4.21, 37.94], [0.11, 6.04, 36.56], [-0.5, 4.21, 35.16], [-1.72, 6.65, 35.16], [-2.33, 4.82, 33.79], [-1.72, 6.65, 32.4], [-0.5, 4.21, 32.4], [0.12, 6.04, 31.02], [-0.49, 4.2, 29.66], [-2.94, 2.98, 29.67], [-2.31, 4.82, 28.27], [-1.64, 6.6, 26.9], [-0.44, 4.26, 26.9]], "relaxed_positions_A": [[-3.79, 6.85, 6.86], [3.79, 5.36, 6.86], [0.0, 6.1, 8.47], [-3.05, 9.16, 8.48], [-0.74, 9.9, 10.33], [0.74, 2.31, 10.33], [2.3, 5.36, 10.43], [-2.3, 6.85, 10.43], [-3.05, 9.15, 12.3], [0.0, 0.0, 12.3], [-3.79, 6.85, 14.21], [3.79, 5.36, 14.21], [-0.74, 8.41, 14.21], [0.74, 3.79, 14.21], [0.0, 0.0, 16.12], [-3.05, 9.15, 16.12], [-0.74, 9.9, 18.03], [0.74, 2.31, 18.03], [2.31, 5.36, 18.03], [-2.31, 6.85, 18.03], [-3.05, 9.15, 19.93], [0.0, 0.0, 19.93], [-3.81, 6.84, 21.95], [3.83, 5.4, 21.69], [-0.71, 8.37, 21.74], [0.73, 3.81, 21.99], [-0.02, 12.14, 23.87], [-2.83, 9.29, 23.7], [3.05, 5.92, 24.9], [0.12, 9.17, 24.96], [2.32, 6.85, 6.86], [-2.32, 5.36, 6.86], [0.0, 12.2, 8.47], [-3.05, 3.05, 8.48], [-0.74, 3.8, 10.33], [0.74, 8.41, 10.33], [-3.8, 5.36, 10.43], [3.8, 6.85, 10.43], [3.05, 9.15, 12.3], [0.0, 6.1, 12.3], [2.31, 6.85, 14.21], [-2.31, 5.36, 14.21], [-0.74, 2.31, 14.21], [0.74, 9.9, 14.21], [0.0, 6.1, 16.12], [-3.05, 3.05, 16.12], [-0.74, 3.79, 18.03], [0.74, 8.41, 18.03], [-3.79, 5.36, 18.03], [3.79, 6.85, 18.03], [-3.05, 3.05, 19.93], [0.0, 6.1, 19.93], [2.26, 6.81, 21.71], [-2.29, 5.37, 22.03], [-0.73, 2.27, 21.92], [0.71, 9.93, 21.71], [0.09, 6.14, 24.02], [2.83, 9.02, 23.69], [-3.43, 7.17, 25.7], [-1.11, 2.5, 25.65], [2.55, 7.26, 39.25], [1.94, 5.43, 37.97], [4.38, 6.65, 37.97], [-1.11, 2.38, 36.59], [4.38, 6.65, 35.19], [-2.94, 2.98, 35.19], [2.55, 7.26, 33.82], [-2.94, 2.99, 32.43], [4.38, 6.65, 32.43], [-1.12, 2.36, 31.03], [4.38, 6.66, 29.6], [1.94, 5.42, 29.67], [2.53, 7.23, 28.21], [-2.92, 3.03, 26.97], [4.37, 6.62, 26.76], [-5.99, 6.04, 39.25], [-0.5, 10.31, 37.97], [-4.16, 5.43, 37.97], [-3.55, 7.26, 36.59], [-4.16, 5.43, 35.19], [0.72, 1.76, 35.19], [-5.99, 6.04, 33.82], [0.72, 1.77, 32.43], [-4.16, 5.43, 32.43], [-3.56, 7.26, 31.04], [-4.17, 5.44, 29.65], [-0.5, 10.32, 29.67], [-6.0, 6.04, 28.22], [0.73, 1.74, 26.78], [-4.16, 5.34, 26.85], [1.33, 3.6, 39.25], [0.72, 1.77, 37.97], [-2.94, 9.09, 37.97], [3.77, 4.82, 36.59], [-2.94, 9.09, 35.19], [1.94, 5.43, 35.19], [1.33, 3.6, 33.82], [1.94, 5.43, 32.43], [-2.94, 9.09, 32.43], [3.77, 4.83, 31.03], [-2.93, 9.08, 29.68], [0.72, 1.78, 29.63], [1.35, 3.6, 28.25], [1.96, 5.39, 26.9], [-2.92, 9.06, 26.95], [-1.11, 8.48, 39.25], [-1.72, 6.65, 37.97], [0.72, 7.87, 37.97], [1.33, 9.7, 36.59], [0.72, 7.87, 35.19], [-0.5, 10.31, 35.19], [-1.11, 8.48, 33.82], [-0.5, 10.31, 32.43], [0.72, 7.87, 32.43], [1.32, 9.7, 31.04], [0.74, 7.86, 29.66], [-1.71, 6.66, 29.68], [-1.05, 8.48, 28.25], [-0.52, 10.34, 26.91], [0.75, 7.93, 26.87], [-2.33, 4.82, 39.25], [-2.94, 2.99, 37.97], [-0.5, 4.21, 37.97], [0.11, 6.04, 36.59], [-0.5, 4.21, 35.19], [-1.72, 6.65, 35.19], [-2.33, 4.82, 33.82], [-1.72, 6.65, 32.43], [-0.5, 4.21, 32.43], [0.12, 6.04, 31.05], [-0.5, 4.2, 29.68], [-2.95, 2.99, 29.69], [-2.31, 4.84, 28.3], [-1.61, 6.59, 26.91], [-0.45, 4.26, 26.88]], "largest_force_eV_per_A": 0.063}, "notes_on_the_results": {"warnings": ["SrS₂'s bare levels, and so the dipole, are those of its partly filled plane, and may be far from a real surface's. So may the line-up, where the crystals hardly bond.", "The joined cell has rearranged, moving an atom of S in SrS₂ by 3.4 Å, and another search could end elsewhere.", "The crystals have begun to react or mix, and the values include that. These atoms have lost at least half of their shortest bonds to their own crystal, and are bonded to the other: 4 S of SrS₂ (from S to Ir).", "Alone, the slab of SrS₂ has rearranged, moving an atom of S by 3.2 Å, much as in the joined cell. Its bare levels are that slab's, and the work is measured against it."]}, "run_times": ["structure search with the learned potential PET-MAD and D3 (135 atoms): 207 s on 16 vCPUs (Intel Xeon).", "r²SCAN+rVV10 potentials and edges of a bulk crystal in our DFT code (6 atoms): 5 s on 16 vCPUs (AMD EPYC).", "HSE06 band edges of a bulk crystal in our DFT code (6 atoms): 10 s on 16 vCPUs (AMD EPYC).", "r²SCAN+rVV10 relaxation of a slab in our DFT code, 3 runs (60 to 135 atoms): 69 to 244 s each on 16 vCPUs (Intel Xeon).", "r²SCAN+rVV10 single point of a slab in our DFT code, 3 runs (60 to 135 atoms): 64 to 348 s each on 16 vCPUs (AMD EPYC, Intel Xeon)."]}